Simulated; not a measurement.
{"material": "P6₃/mmc MoTe₂(0001) on P-3m1 Ge₂Sb₂Te₅(0001)", "family": "junctions of semiconductors and insulators", "design": {"substrate": "Ge2Sb2Te5", "film": "MoTe2", "fit": 1}, "method": "One abrupt interface between two stoichiometric slabs in vacuum, at 0 K, with the film strained to the substrate. Indices are on the axes of each space group's standard setting. Each crystal was relaxed beforehand in r²SCAN+rVV10 in VASP. The learned potential PET-MAD ranked its faces and endings, and with D3 chose the arrangement, and but for magnetic metals and some other magnets set the film's thinning and inner displacements and each slab's far face, which DFT holds as they are. r²SCAN+rVV10 in our DFT code (PAW, 480 eV, dipole correction) relaxed up to 6 Å on each side of the interface, and the same atoms of each slab alone, for up to three pairs of endings. The values are those of the pair with the highest work of separation less the cost of its two cuts, which is the potential's less what the bare slabs gain in DFT. Band edges are those of the unstrained bulk crystals in HSE06, plus any spin–orbit shift from r²SCAN in VASP, lined up by the atoms' potentials in each slab's middle, and followed to the interface along any field there.", "check_against_measurements": {"summary": "The valence offsets were compared with published measurements on 103 pairs, whatever face was measured, and the conduction offsets on 40, many of them derived from measured gaps. They were 0.91 and 0.93 eV off (root mean square). Half of the valence offsets were within 0.38 eV, but 19 missed by over 1 eV, and the worst by 3.9 eV. Sorted afterwards, those with a face that is said to be made neutral by a partly filled plane, or with a warning of a field, did no better than predicting no change, and those with a gap of over 6 eV were about 1.2 eV off. The work and the dipole are unchecked. About a fifth of the library was added after this comparison: most of its magnets, ordered alloys and semimetals, every crystal of over 24 atoms, and those with Pr, Nd or a noble gas.", "properties": {"valence offset": {"bar": "missed, with a mean error in a change of 0.92 eV, against a bar of 0.35 and 1.76 for predicting no change", "least_change_taken_as_resolved": "0.95 eV"}, "conduction offset": {"bar": "missed, with a mean error in a change of 0.70 eV, against a bar of 0.35 and 1.42 for predicting no change", "least_change_taken_as_resolved": "0.95 eV"}}}, "warnings": ["Spin–orbit coupling may close or invert Ge₂Sb₂Te₅'s gap, which these edges don't allow for, so they may be out by a few tenths of an eV.", "Ge₂Sb₂Te₅ is a small ordered cell, which stands for a crystal whose mixed atoms are usually disordered. Its gap and band edges may differ from a random one's by a few tenths of an eV.", "Nothing tests how far the two crystals would react in time, or whether this interface could be grown. Other faces, endings or oxygen contents can give very different values."], "substrate": {"formula": "Ge2Sb2Te5", "space_group": "P-3m1", "lattice_lengths_A": [4.243, 4.243, 17.33], "face": "(0001)", "cells_in_the_ending": 1, "outer_planes_before_relaxing": "Te, Sb at 1.7 Å", "on_the_relaxed_bare_face": "each element's outermost atom lies at a depth of 0.0 Å for Te, 1.7 Å for Sb and 5.4 Å for Ge", "hse06_gap_eV": 0.33, "r2scan_rvv10_gap_without_spin_orbit_coupling_eV": 0.37, "spin_orbit_coupling_included": true, "bare_ionisation_energy_eV": 4.66, "bare_electron_affinity_eV": 4.33}, "film": {"formula": "MoTe2", "space_group": "P6_3/mmc", "lattice_lengths_A": [3.546, 3.546, 14.239], "face": "(0001)", "cells_in_the_ending": 1, "outer_planes_before_relaxing": "Te, Mo at 1.8 Å", "on_the_relaxed_bare_face": "each element's outermost atom lies at a depth of 0.0 Å for Te and 1.8 Å for Mo", "note": "The lattice lengths are the unstrained crystal's, and the bare levels the strained film's.", "hse06_gap_eV": 1.21, "r2scan_rvv10_gap_without_spin_orbit_coupling_eV": 0.9, "spin_orbit_coupling_included": true, "bare_ionisation_energy_eV": 5.26, "bare_electron_affinity_eV": 4.05}, "fit": "4 cells of MoTe₂(0001) on 3 of Ge₂Sb₂Te₅(0001), with [2-1-10] along [1-100], in 46.8 Å² and 102 atoms; the film is strained by +3.6% and +3.6% in the plane and −2.2% along its normal", "values": {"valence_offset_eV": -0.6, "conduction_offset_eV": 0.27, "work_of_separation_J_per_m2": 0.27, "shortest_distance_across_A": 3.79, "interface_dipole_eV": -0.01, "alignment": "straddling (type I), with the lower conduction edge in Ge₂Sb₂Te₅ and the higher valence edge in Ge₂Sb₂Te₅"}, "standard_errors": {}, "definitions": {"valence_offset_eV": "The film's valence edge less the substrate's.", "conduction_offset_eV": "The film's conduction edge less the substrate's.", "work_of_separation_J_per_m2": "The energy to part the interface into two relaxed slabs, with the film still strained.", "shortest_distance_across_A": "The shortest distance between an atom of the substrate and one of the film.", "interface_dipole_eV": "How far joining raises the film's levels against the substrate's, from where a common vacuum level puts them."}, "search": ["the learned potential PET-MAD, with D3's dispersion, relaxed 32 placings, and has a work of separation of 0.29 J/m² for this one", "Ge₂Sb₂Te₅ ends, before relaxing and in one cell of its face, in Te, Sb at 1.7 Å", "MoTe₂ ends, before relaxing and in one cell of its face, in Te, Mo at 1.8 Å"], "other_endings": [], "bonding": "shortest distance across 3.79 Å (Te–Te, the film's atom first); contacts within 1.17 times their covalent radii and 0.7 Å of both atoms' shortest: none", "structure": {"cell_A": [[0.0, 7.35, 0.0], [-6.365, -3.675, 0.0], [0.0, 0.0, 76.8]], "symbols": "Te Sb Te Ge Te Ge Te Sb Te Te Sb Te Ge Te Ge Te Sb Te Te Sb Te Ge Te Ge Te Sb Te Te Sb Te Ge Te Ge Te Sb Te Te Sb Te Ge Te Ge Te Sb Te Te Sb Te Ge Te Ge Te Sb Te Te Mo Te Te Mo Te Te Mo Te Te Mo Te Te Mo Te Te Mo Te Te Mo Te Te Mo Te Te Mo Te Te Mo Te Te Mo Te Te Mo Te Te Mo Te Te Mo Te Te Mo Te Te Mo Te", "substrate_atoms": 54, "positions_from_the_learned_potential_A": [[-2.12, 1.23, 8.74], [-4.24, 0.0, 10.44], [-4.24, 2.45, 12.46], [-2.12, 1.22, 14.12], [-4.24, -0.0, 15.84], [-4.24, 2.45, 17.55], [-2.12, 1.22, 19.21], [-4.24, -0.0, 21.24], [-4.24, 2.45, 22.95], [-2.12, 1.22, 26.06], [-4.24, -0.0, 27.76], [-4.24, 2.45, 29.79], [-2.12, 1.22, 31.45], [-4.24, -0.0, 33.17], [-4.24, 2.45, 34.88], [-2.12, 1.23, 36.54], [-4.25, -0.01, 38.54], [-4.25, 2.41, 40.26], [-4.24, -2.45, 8.74], [-6.36, -3.67, 10.44], [-6.36, -1.22, 12.46], [-4.24, -2.45, 14.12], [0.0, 0.0, 15.84], [0.0, 2.45, 17.55], [-4.24, -2.45, 19.21], [0.0, 0.0, 21.24], [0.0, 2.45, 22.95], [-4.24, -2.45, 26.06], [0.0, 0.0, 27.76], [0.0, 2.45, 29.79], [-4.24, -2.45, 31.45], [0.0, 0.0, 33.17], [0.0, 2.45, 34.88], [-4.25, 4.89, 36.54], [-0.0, 7.35, 38.56], [-6.34, -1.2, 40.26], [-6.36, 1.23, 8.74], [-2.12, 3.68, 10.44], [-2.12, -1.22, 12.46], [-6.36, 1.22, 14.12], [-2.12, 3.67, 15.84], [-2.12, 6.12, 17.55], [-6.36, 1.22, 19.21], [-2.12, 3.67, 21.24], [-2.12, 6.12, 22.95], [-6.36, 1.22, 26.06], [-2.12, 3.67, 27.76], [-2.12, 6.12, 29.79], [-6.36, 1.22, 31.45], [-2.12, 3.67, 33.17], [-2.12, 6.12, 34.88], [-0.01, 4.91, 36.54], [-2.13, 3.67, 38.56], [-2.16, -1.2, 40.26], [-3.05, 1.82, 68.06], [-4.11, 3.66, 66.31], [-3.05, 1.82, 64.56], [-4.11, 3.65, 61.2], [-3.05, 1.82, 59.44], [-4.11, 3.65, 57.68], [-3.05, 1.82, 54.22], [-4.11, 3.66, 52.46], [-3.05, 1.82, 50.7], [-4.1, 3.66, 47.34], [-3.06, 1.82, 45.59], [-4.1, 3.68, 43.84], [-3.05, 5.49, 68.06], [-4.11, -0.02, 66.31], [-3.05, 5.5, 64.56], [-4.11, -0.02, 61.2], [-3.05, 5.49, 59.44], [-4.11, -0.02, 57.68], [-3.05, 5.49, 54.22], [-4.11, -0.02, 52.46], [-3.05, 5.49, 50.7], [-4.11, -0.02, 47.34], [-3.04, 5.5, 45.59], [-4.11, -0.02, 43.82], [-6.24, -0.02, 68.06], [-0.93, 5.5, 66.31], [-6.24, -0.02, 64.56], [-0.93, 5.49, 61.2], [-6.24, -0.02, 59.44], [-0.93, 5.49, 57.68], [-6.23, -0.02, 54.22], [-0.93, 5.49, 52.46], [-6.23, -0.02, 50.7], [-0.92, 5.49, 47.34], [-6.23, -0.03, 45.58], [-0.91, 5.48, 43.83], [-6.24, 3.65, 68.06], [-0.93, 1.82, 66.31], [-6.24, 3.66, 64.56], [-0.93, 1.81, 61.2], [-6.24, 3.65, 59.44], [-0.93, 1.82, 57.68], [-6.23, 3.65, 54.22], [-0.93, 1.82, 52.46], [-6.23, 3.66, 50.7], [-0.93, 1.82, 47.34], [-6.23, 3.65, 45.59], [-0.94, 1.81, 43.84]], "relaxed_positions_A": [[-2.12, 1.23, 8.74], [-4.24, 0.0, 10.44], [-4.24, 2.45, 12.46], [-2.12, 1.22, 14.12], [-4.24, 0.0, 15.84], [-4.24, 2.45, 17.55], [-2.12, 1.22, 19.21], [-4.24, 0.0, 21.24], [-4.24, 2.45, 22.95], [-2.12, 1.22, 26.06], [-4.24, 0.0, 27.76], [-4.24, 2.45, 29.79], [-2.12, 1.22, 31.45], [-4.24, 0.0, 33.17], [-4.24, 2.45, 34.88], [-2.11, 1.23, 36.55], [-4.24, 0.0, 38.55], [-4.25, 2.41, 40.26], [-4.24, -2.45, 8.74], [-6.36, -3.67, 10.44], [-6.36, -1.22, 12.46], [-4.24, -2.45, 14.12], [0.0, 0.0, 15.84], [0.0, 2.45, 17.55], [-4.24, -2.45, 19.21], [0.0, 0.0, 21.24], [0.0, 2.45, 22.95], [-4.24, -2.45, 26.06], [0.0, 0.0, 27.76], [0.0, 2.45, 29.79], [-4.24, -2.45, 31.45], [0.0, 0.0, 33.17], [0.0, 2.45, 34.88], [-4.25, 4.89, 36.55], [-0.0, 7.35, 38.56], [-6.34, -1.2, 40.26], [-6.36, 1.23, 8.74], [-2.12, 3.68, 10.44], [-2.12, -1.22, 12.46], [-6.36, 1.22, 14.12], [-2.12, 3.67, 15.84], [-2.12, 6.12, 17.55], [-6.36, 1.22, 19.21], [-2.12, 3.67, 21.24], [-2.12, 6.12, 22.95], [-6.36, 1.22, 26.06], [-2.12, 3.67, 27.76], [-2.12, 6.12, 29.79], [-6.36, 1.22, 31.45], [-2.12, 3.67, 33.17], [-2.12, 6.12, 34.88], [-0.01, 4.91, 36.55], [-2.13, 3.68, 38.56], [-2.16, -1.21, 40.27], [-3.05, 1.82, 68.19], [-4.11, 3.66, 66.44], [-3.05, 1.82, 64.69], [-4.11, 3.65, 61.32], [-3.05, 1.82, 59.57], [-4.11, 3.65, 57.81], [-3.05, 1.82, 54.34], [-4.11, 3.66, 52.59], [-3.05, 1.82, 50.83], [-4.11, 3.67, 47.34], [-3.06, 1.82, 45.6], [-4.1, 3.68, 43.86], [-3.05, 5.49, 68.19], [-4.11, -0.02, 66.44], [-3.05, 5.5, 64.69], [-4.11, -0.02, 61.32], [-3.05, 5.49, 59.57], [-4.11, -0.02, 57.81], [-3.05, 5.49, 54.34], [-4.11, -0.02, 52.59], [-3.05, 5.49, 50.83], [-4.11, -0.02, 47.35], [-3.04, 5.5, 45.6], [-4.11, -0.02, 43.84], [-6.23, -0.02, 68.19], [-0.93, 5.5, 66.44], [-6.23, -0.02, 64.69], [-0.92, 5.49, 61.32], [-6.23, -0.02, 59.57], [-0.92, 5.49, 57.81], [-6.23, -0.02, 54.34], [-0.92, 5.49, 52.59], [-6.23, -0.02, 50.83], [-0.92, 5.49, 47.34], [-6.23, -0.03, 45.59], [-0.91, 5.48, 43.85], [-6.23, 3.65, 68.19], [-0.93, 1.82, 66.44], [-6.23, 3.66, 64.69], [-0.92, 1.81, 61.32], [-6.23, 3.65, 59.57], [-0.92, 1.82, 57.81], [-6.23, 3.65, 54.34], [-0.92, 1.82, 52.59], [-6.23, 3.66, 50.83], [-0.93, 1.81, 47.34], [-6.23, 3.65, 45.6], [-0.95, 1.8, 43.86]], "largest_force_eV_per_A": 0.025}, "run_times": ["structure search with the learned potential PET-MAD and D3 (102 atoms): 117 s on 16 vCPUs (AMD EPYC).", "r²SCAN+rVV10 potentials and edges of a bulk crystal in our DFT code, 2 runs (6 to 9 atoms): 4 to 9 s each on 16 vCPUs (AMD EPYC).", "HSE06 band edges of a bulk crystal in our DFT code, 2 runs (6 to 9 atoms): 17 to 31 s each on 16 vCPUs (AMD EPYC, Intel Xeon).", "r²SCAN+rVV10 relaxation of a slab in our DFT code, 3 runs (48 to 102 atoms): 37 to 355 s each on 16 vCPUs (AMD EPYC, Intel Xeon).", "r²SCAN+rVV10 single point of a slab in our DFT code, 3 runs (48 to 102 atoms): 24 to 250 s each on 16 vCPUs (AMD EPYC)."]}